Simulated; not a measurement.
{"material": "amorphous Si₈₀Mg₂₀ oxynitride with 37% N", "family": "silicate, aluminate and oxynitride glasses", "design": {"Al": 0, "Mg": 20, "Sr": 0, "La": 0, "Y": 0, "Sc": 0, "Ta": 0, "Ti": 0, "nitrogen": 37}, "nominal_atomic_percent": {"Si": 31.76, "Mg": 7.94, "O": 37.99, "N": 22.31}, "method": "One small cell of this glass, which a learned potential quenched from the melt. r²SCAN in the DFT code relaxed the atoms without spin, in a cell whose volume the potential had set, and HSE06 was run on the result. A gap lies between a cell's highest filled and lowest empty levels at Γ, so tail and defect states count. The formation energy is from the elements' crystals and O₂ and N₂ molecules, with no correction. The quench is many orders of magnitude faster than any real melt's, and the glass has no hydrogen or pores, so a deposited film may be denser or lighter. This composition may crystallise, unmix or lose nitrogen when it is really melted.", "check_against_measurements": "None of these values has been checked against measurements.", "atoms_in_the_cell": {"Mg": 6, "N": 18, "O": 31, "Si": 26}, "shows_crystalline_order": false, "formation_energy_ev_per_atom": -2.137, "r2scan_gap_ev": 3.584, "hse06_gap_ev": 4.478, "relaxation": {"converged": true, "steps": 4, "energy_change_ev": -0.088, "largest_force_left_ev_per_angstrom": 0.06}, "structure_from_the_learned_potential": {"cubic_cell_side_angstrom": 10.036, "positions_angstrom": {"Mg": [[9.27, 4.079, 7.425], [4.764, 2.732, 3.053], [9.687, 7.22, 4.406], [1.587, 1.366, 9.999], [9.476, 8.154, 1.475], [3.366, 9.032, 6.05]], "N": [[7.934, 2.82, 1.78], [0.152, 8.061, 9.424], [5.412, 8.198, 6.371], [5.344, 1.505, 7.152], [5.553, 4.459, 2.378], [2.203, 7.971, 7.406], [2.811, 5.518, 2.903], [0.633, 3.587, 3.166], [7.524, 8.328, 8.354], [3.817, 5.065, 0.278], [6.628, 5.586, 5.685], [7.036, 1.201, 9.47], [1.157, 5.085, 7.233], [5.692, 2.741, 4.95], [5.384, 8.901, 9.399], [5.092, 6.317, 7.955], [2.715, 2.613, 1.501], [7.99, 4.164, 3.858]], "O": [[4.831, 7.054, 1.946], [7.814, 9.029, 0.98], [7.168, 0.323, 5.569], [1.083, 0.306, 8.209], [8.998, 1.533, 3.939], [2.768, 0.908, 6.361], [4.598, 0.353, 4.994], [3.916, 6.045, 5.411], [8.72, 5.892, 8.66], [0.384, 0.194, 5.608], [9.628, 8.925, 3.444], [8.362, 3.589, 9.302], [4.347, 9.631, 1.805], [6.44, 5.541, 9.897], [2.586, 9.36, 9.895], [0.216, 6.442, 2.675], [5.989, 8.652, 3.736], [9.747, 1.499, 0.262], [2.231, 3.18, 8.962], [3.179, 2.405, 4.17], [9.674, 7.273, 6.756], [5.412, 3.507, 8.835], [8.229, 5.37, 1.407], [0.778, 2.568, 6.932], [1.316, 0.891, 3.166], [7.748, 3.023, 6.364], [3.358, 3.324, 6.561], [4.321, 1.251, 9.717], [1.487, 6.758, 5.088], [1.217, 4.796, 0.799], [3.403, 8.081, 3.883]], "Si": [[5.086, 5.076, 9.146], [5.537, 1.876, 8.784], [2.542, 3.906, 0.394], [9.02, 2.958, 3.176], [2.019, 3.676, 7.37], [8.309, 2.152, 0.229], [5.298, 6.358, 6.234], [1.119, 5.135, 2.406], [5.842, 7.916, 8.076], [5.896, 9.391, 5.193], [1.502, 8.768, 8.724], [2.905, 6.528, 4.266], [7.973, 5.107, 9.858], [6.624, 1.793, 6.088], [7.224, 4.348, 2.314], [4.164, 9.734, 0.173], [4.669, 8.396, 2.815], [7.084, 9.447, 9.685], [0.032, 0.32, 3.997], [1.967, 2.4, 3.017], [4.065, 1.972, 5.777], [1.196, 0.989, 6.743], [9.029, 7.508, 8.317], [4.312, 5.502, 1.894], [6.878, 4.059, 5.161], [1.26, 6.699, 6.791]]}}, "structure_relaxed_by_dft": {"cubic_cell_side_angstrom": 10.036, "positions_angstrom": {"Mg": [[9.259, 4.046, 7.461], [4.76, 2.746, 3.051], [9.695, 7.234, 4.42], [1.585, 1.399, 10.005], [9.445, 8.112, 1.477], [3.386, 9.031, 6.056]], "N": [[7.93, 2.82, 1.788], [0.135, 8.055, 9.408], [5.424, 8.187, 6.362], [5.352, 1.488, 7.148], [5.553, 4.489, 2.418], [2.206, 7.977, 7.402], [2.801, 5.54, 2.885], [0.646, 3.577, 3.14], [7.515, 8.314, 8.346], [3.826, 5.07, 0.283], [6.63, 5.581, 5.702], [7.028, 1.187, 9.489], [1.159, 5.089, 7.23], [5.704, 2.737, 4.942], [5.381, 8.891, 9.398], [5.07, 6.304, 7.94], [2.715, 2.635, 1.505], [8.009, 4.177, 3.858]], "O": [[4.84, 7.066, 1.95], [7.8, 9.006, 0.985], [7.174, 0.313, 5.576], [1.086, 0.308, 8.215], [9.007, 1.545, 3.934], [2.783, 0.903, 6.371], [4.594, 0.347, 4.978], [3.926, 6.04, 5.389], [8.724, 5.882, 8.657], [0.395, 0.193, 5.609], [9.623, 8.93, 3.457], [8.353, 3.582, 9.318], [4.35, 9.628, 1.798], [6.436, 5.535, 9.884], [2.567, 9.345, 9.911], [0.195, 6.434, 2.704], [5.997, 8.665, 3.738], [9.743, 1.504, 0.28], [2.22, 3.21, 8.972], [3.172, 2.411, 4.171], [9.68, 7.261, 6.743], [5.393, 3.493, 8.831], [8.217, 5.379, 1.4], [0.797, 2.561, 6.935], [1.321, 0.888, 3.161], [7.757, 3.028, 6.34], [3.376, 3.339, 6.566], [4.292, 1.229, 9.693], [1.496, 6.77, 5.085], [1.216, 4.828, 0.803], [3.416, 8.09, 3.891]], "Si": [[5.09, 5.062, 9.145], [5.533, 1.861, 8.781], [2.536, 3.934, 0.402], [9.033, 2.968, 3.166], [2.023, 3.683, 7.362], [8.299, 2.143, 0.245], [5.295, 6.358, 6.222], [1.107, 5.137, 2.407], [5.828, 7.896, 8.08], [5.899, 9.399, 5.199], [1.494, 8.76, 8.724], [2.908, 6.537, 4.255], [7.97, 5.104, 9.857], [6.634, 1.796, 6.078], [7.22, 4.35, 2.316], [4.151, 9.714, 0.162], [4.68, 8.403, 2.819], [7.083, 9.431, 9.684], [0.035, 0.331, 4.002], [1.968, 2.401, 3.016], [4.077, 1.979, 5.767], [1.211, 0.985, 6.747], [9.016, 7.499, 8.3], [4.318, 5.516, 1.894], [6.89, 4.07, 5.155], [1.269, 6.701, 6.79]]}}, "run_times": ["a learned potential's quench at 7 K/ps in LAMMPS, 4 melts to a run, 4 runs (403 atoms): 4,484 to 4,550 s each on 4 vCPUs (AMD EPYC).", "a learned potential's quench of 6 small cells in LAMMPS (81 atoms): 314 s on 4 vCPUs (AMD EPYC).", "r²SCAN relaxation, 6 runs (80 to 81 atoms): 15 to 28 s each on 16 vCPUs (AMD EPYC, Intel Xeon).", "r²SCAN single point, 6 runs (80 to 81 atoms): 6 to 10 s each on 16 vCPUs (AMD EPYC, Intel Xeon).", "HSE06 single point, 6 runs (80 to 81 atoms): 12 to 23 s each on 16 vCPUs (AMD EPYC, Intel Xeon)."]}